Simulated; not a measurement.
{"formula": "Mg3Ru5P4", "space_group": "Pm", "property": "plasma frequency and Fermi velocity", "method": {"name": "r²SCAN", "program": "The DFT code and BoltzTraP2 26.3.1", "known_error": "In our tests on 28 metals, its plasma frequencies missed the measured ones by 13% in the median and were mostly too high, most of all in the magnets Fe and FeSn, at 1.7 and 2.6 times the measured."}, "notes": ["BoltzTraP2 interpolated the bands from 325 irreducible k-points. The sums over the Fermi surface are at 300 K, without spin–orbit coupling. The plasma frequency is Drude's, unscreened. All electrons are taken to have one mean free path λ, which isn't calculated. Correlations that make electrons heavier are left out."], "values": {"plasma_frequency_eV": 2.33, "rms_fermi_velocity_1e5_m_per_s": 2.52, "resistivity_times_mean_free_path_1e-16_ohm_m2": 24.3, "lowest_plasma_frequency_eV": 1.8, "highest_plasma_frequency_eV": 2.7, "resistivity_times_mean_free_path_along_best_axis_1e-16_ohm_m2": 18.9, "resistivity_times_mean_free_path_along_worst_axis_1e-16_ohm_m2": 39.0}, "structure": {"cell": {"a": 6.448, "b": 3.799, "c": 6.911, "beta": 90.14}, "sites": [["Mg", "1a", 0, 0, 0], ["Mg", "1a", 0.486, 0, 0.824], ["Mg", "1b", 0.5352, 0.5, 0.4931], ["Ru", "1a", 0.373, 0, 0.2197], ["Ru", "1a", 0.8583, 0, 0.5995], ["Ru", "1b", 0.0599, 0.5, 0.3209], ["Ru", "1b", 0.1691, 0.5, 0.7133], ["Ru", "1b", 0.6689, 0.5, 0.1066], ["P", "1a", 0.2049, 0, 0.5144], ["P", "1a", 0.7413, 0, 0.2861], ["P", "1b", 0.2914, 0.5, 0.0416], ["P", "1b", 0.8051, 0.5, 0.7888]], "relaxed_in": "r²SCAN", "starting_structure": "a guess, made by putting other elements into another crystal's structure, and relaxing or resizing it with learned potentials"}, "ground_state": {"method": "r²SCAN", "program": "dft", "energy_above_hull_meV_per_atom": 12, "magnetic_order": "none"}, "notes_on_the_results": {"notes": ["The plasma frequency is 2.70 eV along b, 2.41 at 4° from [10−1] and 1.80 at 8° from [101], with a root mean square of 2.33. On their own k-mesh, these sums have 0.46 states per eV and atom at the Fermi level.", "The resistivity times λ is 18.9 × 10⁻¹⁶ Ω m² along b, 22.2 at 6° from [10−1] and 39.0 at 10° from [101], with a harmonic mean of 24.3."]}, "run_times": {"this_property": ["r²SCAN single point with band energies, 3 runs (12 atoms, 252 k-points): from 18 s (bands at 130 k-points) to 22 s (bands at 320 k-points) on 16 vCPUs (AMD EPYC), summing to 59 s.", "BoltzTraP2, band interpolation and Boltzmann transport, 2 runs (12 atoms): 3 s (4 bands, 130 irreducible k-points) and 4 s (5 bands, 325 irreducible k-points) on 4 vCPUs (AMD EPYC).", "Together these used 16 vCPU-minutes."]}}